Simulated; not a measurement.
{"material": "R32 Ni₃S₂(01-12) on Pca2₁ HfO₂(110)", "family": "metals on semiconductors and insulators", "design": {"substrate": "HfO2 Pca2_1", "film": "Ni3S2", "fit": 1}, "method": "One abrupt interface between two stoichiometric slabs in vacuum, at 0 K, with the film strained to the substrate. Indices are on the axes of each space group's standard setting. Each crystal was relaxed beforehand in r²SCAN+rVV10 in VASP. The learned potential PET-MAD ranked its faces and endings, and with D3 chose the arrangement, and but for magnetic metals and some other magnets set the film's thinning and inner displacements and each slab's far face, which DFT holds as they are. r²SCAN+rVV10 in our DFT code (PAW, 480 eV, dipole correction) relaxed up to 6 Å on each side of the interface, and the same atoms of each slab alone, for up to three pairs of endings. The values are those of the pair with the highest work of separation less the cost of its two cuts, which is the potential's less what the bare slabs gain in DFT. Band edges are those of the unstrained bulk crystals in HSE06, plus any spin–orbit shift from r²SCAN in VASP, lined up by the atoms' potentials in each slab's middle, and followed to the interface along any field there.", "check_against_measurements": {"summary": "The barriers were compared with published measurements on 249 pairs, whatever face was measured and with a pair's two barriers related by its measured gap, and were 0.45 eV off for electrons and 0.53 for holes (root mean square), with the largest misses on wide gaps. Their differences between two substrates under one metal beat predicting none, though for electrons only narrowly without the gaps of over 5 eV, but those between two metals on one substrate didn't: they were 0.44 eV off against 0.38, though 70% of those measured at 0.2 eV or more had the right sign. The works were compared with those of 62 pairs, mostly from liquid drops on ceramics or glass and then raised by 28% (the median by which the solid metals' calculated surface energies exceed their liquids' measured surface tensions), and were 0.76 J/m² too high on average, most of all on nitrides, SiC and diamond, and their differences were worse than predicting none (1.04 against 0.54 J/m²). The dipole is unchecked. Where two metals' barriers were calculated to differ by 0.65 eV or more, the measured difference was typically a third of that, so a ranking of metals is the calculation's, and may not hold in real contacts. The 25 electron barriers that were calculated at 0.6 eV or less, with 1.5 eV or more for holes, were 0.5 eV too low on average. About a fifth of the library was added after this comparison: most of its magnets, ordered alloys and semimetals, every crystal of over 24 atoms, and those with Pr, Nd or a noble gas. Eleven electron barriers with those metals, seven of them Cr's, were then 0.77 eV off, or 0.43 without Cr on BN, which was 2.2 eV too low. Three more were stopped unfinished.", "properties": {"electron barrier": {"bar": "missed, with an error in a change of substrate of 0.63 eV, against a bar of 0.40 and 1.31 for predicting no change", "least_change_taken_as_resolved": "0.65 eV"}, "hole barrier": {"bar": "missed, with an error in a change of substrate of 0.80 eV, against a bar of 0.40 and 1.71 for predicting no change", "least_change_taken_as_resolved": "0.8 eV"}}, "failed": {"a barrier's change between two metals on one substrate": "an error of 0.44 eV, against a bar of 0.40 and 0.38 for predicting no change", "work of separation": "an error in a change of 1.04 J/m², against a bar of 0.45 and 0.54 for predicting no change"}}, "known_limit": "Against measurements of liquid metals on crystals with a gap, this method's works of separation did worse than predicting no change. They are those of ideal, clean faces, and can be many times the measured ones, above all on diamond, SiC and nitrides.", "warnings": ["Nothing tests how far the two crystals would react in time, or whether this interface could be grown. Other faces, endings or oxygen contents can give very different values."], "caution": "Some of these results are doubtful; see the notes after them.", "substrate": {"formula": "HfO2", "space_group": "Pca2_1", "lattice_lengths_A": [5.223, 5.015, 5.037], "face": "(110)", "cells_in_the_ending": 1, "outer_planes_before_relaxing": "HfO₃, Hf at 0.4 Å, O at 0.9 Å, O at 1.3 Å", "on_the_relaxed_bare_face": "each element's outermost atom lies at a depth of 0.0 Å for O and 0.4 Å for Hf", "hse06_gap_eV": 6.04, "r2scan_rvv10_gap_without_spin_orbit_coupling_eV": 4.95, "spin_orbit_coupling_included": true, "bare_ionisation_energy_eV": 7.11, "bare_electron_affinity_eV": 1.07}, "film": {"formula": "Ni3S2", "space_group": "R32", "lattice_lengths_A": [5.659, 5.659, 7.032], "face": "(01-12)", "cells_in_the_ending": 1, "outer_planes_before_relaxing": "Ni, Ni at 0.7 Å, S₂ at 1.4 Å, Ni at 2.1 Å", "on_the_relaxed_bare_face": "each element's outermost atom lies at a depth of 0.0 Å for S and 0.6 Å for Ni", "note": "The lattice lengths are the unstrained crystal's, and the bare levels the strained film's.", "bare_work_function_eV": 5.21}, "fit": "3 cells of Ni₃S₂(01-12) on 2 of HfO₂(110), with [2-201] along [1-10], in 72.9 Å² and 195 atoms; the film is strained by +4.3% and +2.4% in the plane and −2.9% along its normal", "values": {"electron_barrier_eV": 2.47, "hole_barrier_eV": 3.57, "work_of_separation_J_per_m2": 1.15, "shortest_distance_across_A": 1.89, "interface_dipole_eV": 1.68}, "standard_errors": {}, "definitions": {"electron_barrier_eV": "The substrate's conduction edge less the Fermi level.", "hole_barrier_eV": "The Fermi level less the substrate's valence edge.", "work_of_separation_J_per_m2": "The energy to part the interface into two relaxed slabs, with the film still strained.", "shortest_distance_across_A": "The shortest distance between an atom of the substrate and one of the film.", "interface_dipole_eV": "How far joining raises the film's levels against the substrate's, from where a common vacuum level puts them."}, "search": ["the learned potential PET-MAD, with D3's dispersion, relaxed 120 placings of 6 pairs of endings, and has a work of separation of 1.24 J/m² for this one", "HfO₂ ends, before relaxing and in one cell of its face, in HfO₃, Hf at 0.4 Å, O at 0.9 Å, O at 1.3 Å", "Ni₃S₂ ends, before relaxing and in one cell of its face, in Ni, Ni at 0.7 Å, S₂ at 1.4 Å, Ni at 2.1 Å", "Ni₃S₂ is chiral, and the search may have laid it in either hand"], "other_endings": ["in the same DFT with Ni₃S₂ ending in Ni, S₂ at 0.7 Å, Ni at 1.4 Å, Ni at 2.1 Å, which ranks 0.06 J/m² behind: electron barrier 3.05 eV, hole barrier 2.99 eV, dipole +1.31 eV and work of separation 1.16 J/m², with a bare work function of 5.43 eV for Ni₃S₂ and Ni–O nearest across (its joined cell's furthest atom, of Ni, moved 1.48 Å; less sure, for a rearranged joined cell and a rearranged bare slab)", "in the same DFT with HfO₂ ending in O, Hf₂O at 0.6 Å, O₂ at 0.9 Å, HfO₃ at 2.4 Å, which ranks 0.11 J/m² behind: electron barrier 2.65 eV, hole barrier 3.39 eV, dipole +1.43 eV and work of separation 1.17 J/m², with a bare ionisation energy of 7.17 eV for HfO₂ and Ni–O nearest across (its joined cell's furthest atom, of Ni, moved 2.16 Å; less sure, for a rearranged joined cell and a rearranged bare slab)"], "bonding": "shortest distance across 1.89 Å (Ni–O, the film's atom first); contacts within 1.17 times their covalent radii and 0.7 Å of both atoms' shortest: Ni–O 6.9 per nm² at 1.89–1.94 Å, S–Hf 2.7 per nm² at 2.65–2.98 Å, Ni–Hf 1.4 per nm² at 2.72 Å", "structure": {"cell_A": [[0.0, 7.24, 0.0], [-10.074, 0.0, 0.0], [0.0, 0.0, 44.8]], "symbols": "O O O Hf Hf O O Hf Hf O O O O O O Hf Hf O O Hf Hf O O O O O O Hf Hf O O Hf Hf O O O O O O Hf Hf O O Hf Hf O O O O O O Hf Hf O O Hf Hf O O O O O O Hf Hf O O Hf Hf O O O O O O Hf Hf O O Hf Hf O O O O O O Hf Hf O O Hf Hf O O O O O O Hf Hf O O Hf Hf O O O O O O Hf Hf O O Hf Hf O O O Ni S S Ni Ni Ni S S Ni Ni Ni S S Ni Ni Ni S S Ni Ni Ni S S Ni Ni Ni S S Ni Ni Ni S S Ni Ni Ni S S Ni Ni Ni S S Ni Ni Ni S S Ni Ni Ni S S Ni Ni Ni S S Ni Ni Ni S S Ni Ni Ni S S Ni Ni Ni S S Ni Ni", "substrate_atoms": 120, "positions_from_the_learned_potential_A": [[-3.82, 3.31, 7.1], [-1.64, 0.47, 7.14], [-1.22, 3.24, 7.28], [-5.0, 4.9, 7.55], [-5.1, 1.58, 7.58], [-4.19, 6.81, 7.63], [-1.77, 5.32, 8.44], [-2.51, 3.36, 8.86], [-2.5, 7.16, 8.88], [-3.76, 1.67, 9.21], [-4.29, 4.51, 9.31], [-1.22, 1.63, 9.31], [-3.78, 6.79, 10.68], [-1.81, 3.94, 10.73], [-1.26, 6.7, 10.82], [-5.02, 1.24, 10.99], [-5.06, 5.04, 11.14], [-4.33, 3.07, 11.59], [-1.82, 1.58, 12.03], [-2.52, 6.87, 12.54], [-2.52, 3.38, 12.67], [-3.78, 5.2, 12.81], [-4.34, 0.69, 12.89], [-1.26, 5.09, 12.92], [-3.78, 3.04, 14.33], [-1.82, 0.19, 14.36], [-1.26, 2.92, 14.44], [-5.03, 4.74, 14.58], [-5.03, 1.25, 14.71], [-4.34, 6.54, 15.22], [-1.82, 5.05, 15.65], [-2.52, 3.11, 16.16], [-2.52, 6.85, 16.28], [-3.78, 1.43, 16.43], [-4.34, 4.16, 16.5], [-1.26, 1.32, 16.54], [-3.78, 6.51, 17.95], [-1.82, 3.67, 17.98], [-1.26, 6.39, 18.06], [-5.03, 0.98, 18.2], [-5.03, 4.72, 18.33], [-4.34, 2.78, 18.83], [-1.79, 1.28, 19.31], [-2.53, 6.56, 19.74], [-2.52, 3.1, 19.88], [-3.79, 4.91, 20.06], [-4.31, 0.43, 20.15], [-1.26, 4.79, 20.17], [-3.78, 2.8, 21.58], [-1.79, 7.06, 21.59], [-1.27, 2.64, 21.66], [-5.04, 4.46, 21.92], [-5.05, 0.99, 21.97], [-4.34, 6.26, 22.45], [-1.72, 4.78, 23.03], [-2.56, 2.81, 23.34], [-2.58, 6.61, 23.42], [-3.72, 1.12, 23.49], [-4.16, 3.95, 23.79], [-1.27, 0.99, 23.74], [-8.86, 3.31, 7.1], [-6.67, 0.47, 7.14], [-6.25, 3.24, 7.28], [-10.04, 4.9, 7.55], [-0.06, 1.58, 7.58], [-9.23, 6.81, 7.63], [-6.81, 5.32, 8.44], [-7.55, 3.36, 8.86], [-7.53, 7.16, 8.88], [-8.8, 1.67, 9.21], [-9.32, 4.51, 9.31], [-6.26, 1.63, 9.31], [-8.82, 6.79, 10.68], [-6.85, 3.94, 10.73], [-6.3, 6.7, 10.82], [-10.05, 1.24, 10.99], [-0.02, 5.04, 11.14], [-9.37, 3.07, 11.59], [-6.86, 1.58, 12.03], [-7.55, 6.87, 12.54], [-7.55, 3.38, 12.67], [-8.81, 5.2, 12.81], [-9.38, 0.69, 12.89], [-6.29, 5.09, 12.92], [-8.81, 3.04, 14.33], [-6.86, 0.19, 14.36], [-6.29, 2.92, 14.44], [-10.07, 4.74, 14.58], [-10.07, 1.25, 14.71], [-9.38, 6.54, 15.22], [-6.86, 5.05, 15.65], [-7.55, 3.11, 16.16], [-7.55, 6.85, 16.28], [-8.81, 1.43, 16.43], [-9.38, 4.16, 16.5], [-6.29, 1.32, 16.54], [-8.81, 6.51, 17.95], [-6.86, 3.67, 17.98], [-6.29, 6.39, 18.06], [-10.07, 0.98, 18.2], [-10.07, 4.72, 18.33], [-9.37, 2.78, 18.84], [-6.83, 1.29, 19.32], [-7.55, 6.57, 19.75], [-7.55, 3.1, 19.88], [-8.82, 4.91, 20.05], [-9.34, 0.4, 20.13], [-6.3, 4.8, 20.21], [-8.81, 2.76, 21.57], [-6.82, 7.09, 21.61], [-6.31, 2.68, 21.72], [-0.01, 4.45, 21.87], [-0.04, 0.97, 21.89], [-9.33, 6.25, 22.44], [-6.75, 4.78, 23.21], [-7.63, 2.84, 23.36], [-7.6, 6.63, 23.43], [-8.84, 1.14, 23.53], [-9.33, 3.87, 23.76], [-6.38, 1.06, 23.82], [-8.39, 1.81, 37.7], [-7.21, 3.6, 37.64], [-0.78, 4.65, 37.42], [-8.67, 5.14, 36.91], [-9.24, 0.23, 36.08], [-0.32, 3.9, 35.43], [-5.82, 0.86, 34.75], [-9.26, 2.01, 34.67], [-7.18, 2.59, 34.02], [-0.87, 2.62, 33.34], [-8.86, 1.38, 32.61], [-7.62, 3.2, 31.95], [-7.65, 6.79, 31.93], [-8.9, 4.97, 31.25], [-9.32, 0.16, 30.55], [-0.49, 3.78, 29.88], [-6.04, 0.71, 29.16], [-9.36, 1.91, 29.19], [-7.28, 2.45, 28.46], [-0.91, 2.57, 27.88], [-8.94, 1.25, 27.09], [-7.82, 3.06, 26.37], [-8.41, 6.52, 25.97], [-9.26, 4.49, 25.59], [-9.98, 0.7, 25.01], [-5.03, 4.23, 37.7], [-3.85, 6.01, 37.64], [-7.5, 7.06, 37.42], [-5.31, 0.31, 36.91], [-5.88, 2.65, 36.08], [-7.04, 6.32, 35.43], [-2.46, 3.27, 34.75], [-5.9, 4.42, 34.67], [-3.82, 5.0, 34.02], [-7.58, 5.03, 33.34], [-5.5, 3.79, 32.61], [-4.26, 5.61, 31.95], [-4.29, 1.96, 31.93], [-5.55, 0.14, 31.25], [-5.97, 2.57, 30.55], [-7.25, 6.16, 29.78], [-2.61, 3.2, 29.21], [-6.1, 4.29, 29.16], [-4.0, 4.98, 28.43], [-7.83, 4.82, 27.74], [-5.67, 3.72, 27.06], [-4.91, 5.76, 26.54], [-4.41, 2.0, 26.56], [-6.7, 7.06, 27.17], [-6.27, 1.84, 25.58], [-1.67, 6.64, 37.7], [-0.49, 1.18, 37.64], [-4.14, 2.24, 37.42], [-1.95, 2.73, 36.91], [-2.52, 5.06, 36.08], [-3.68, 1.49, 35.43], [-9.18, 5.69, 34.75], [-2.55, 6.83, 34.67], [-0.46, 0.17, 34.02], [-4.23, 0.21, 33.34], [-2.14, 6.21, 32.61], [-0.9, 0.79, 31.95], [-0.93, 4.38, 31.93], [-2.19, 2.56, 31.25], [-2.61, 4.98, 30.55], [-3.84, 1.36, 29.86], [-9.39, 5.56, 29.18], [-2.7, 6.74, 29.16], [-0.6, 0.08, 28.52], [-4.38, 0.19, 27.8], [-2.34, 6.18, 27.0], [-1.25, 0.8, 26.59], [-1.31, 4.38, 26.31], [-2.45, 2.57, 26.09], [-3.42, 4.69, 25.42]], "relaxed_positions_A": [[-3.82, 3.31, 7.1], [-1.64, 0.47, 7.14], [-1.22, 3.24, 7.28], [-5.0, 4.9, 7.55], [-5.1, 1.58, 7.58], [-4.19, 6.81, 7.63], [-1.77, 5.32, 8.44], [-2.51, 3.36, 8.86], [-2.5, 7.16, 8.88], [-3.76, 1.67, 9.21], [-4.29, 4.51, 9.31], [-1.22, 1.63, 9.31], [-3.78, 6.79, 10.68], [-1.81, 3.94, 10.73], [-1.26, 6.7, 10.82], [-5.02, 1.24, 10.99], [-5.06, 5.04, 11.14], [-4.33, 3.07, 11.59], [-1.82, 1.58, 12.03], [-2.52, 6.87, 12.54], [-2.52, 3.38, 12.67], [-3.78, 5.2, 12.81], [-4.34, 0.69, 12.89], [-1.26, 5.09, 12.92], [-3.78, 3.04, 14.33], [-1.82, 0.19, 14.36], [-1.26, 2.92, 14.44], [-5.03, 4.74, 14.58], [-5.03, 1.25, 14.71], [-4.34, 6.54, 15.22], [-1.82, 5.05, 15.65], [-2.52, 3.11, 16.16], [-2.52, 6.85, 16.28], [-3.78, 1.43, 16.43], [-4.34, 4.16, 16.5], [-1.26, 1.32, 16.54], [-3.78, 6.51, 17.95], [-1.82, 3.67, 17.98], [-1.26, 6.39, 18.06], [-5.03, 0.98, 18.2], [-5.03, 4.72, 18.33], [-4.35, 2.78, 18.82], [-1.81, 1.28, 19.28], [-2.53, 6.57, 19.76], [-2.52, 3.09, 19.89], [-3.79, 4.91, 20.04], [-4.32, 0.42, 20.14], [-1.26, 4.78, 20.16], [-3.79, 2.79, 21.57], [-1.79, 7.06, 21.59], [-1.28, 2.62, 21.65], [-5.04, 4.45, 21.93], [-5.06, 0.99, 21.98], [-4.33, 6.26, 22.44], [-1.74, 4.77, 23.0], [-2.56, 2.8, 23.36], [-2.58, 6.61, 23.44], [-3.71, 1.12, 23.48], [-4.18, 3.95, 23.77], [-1.26, 0.98, 23.74], [-8.86, 3.31, 7.1], [-6.67, 0.47, 7.14], [-6.25, 3.24, 7.28], [-10.04, 4.9, 7.55], [-0.06, 1.58, 7.58], [-9.23, 6.81, 7.63], [-6.81, 5.32, 8.44], [-7.55, 3.36, 8.86], [-7.53, 7.16, 8.88], [-8.8, 1.67, 9.21], [-9.32, 4.51, 9.31], [-6.26, 1.63, 9.31], [-8.82, 6.79, 10.68], [-6.85, 3.94, 10.73], [-6.3, 6.7, 10.82], [-10.05, 1.24, 10.99], [-0.02, 5.04, 11.14], [-9.37, 3.07, 11.59], [-6.86, 1.58, 12.03], [-7.55, 6.87, 12.54], [-7.55, 3.38, 12.67], [-8.81, 5.2, 12.81], [-9.38, 0.69, 12.89], [-6.29, 5.09, 12.92], [-8.81, 3.04, 14.33], [-6.86, 0.19, 14.36], [-6.29, 2.92, 14.44], [-10.07, 4.74, 14.58], [-10.07, 1.25, 14.71], [-9.38, 6.54, 15.22], [-6.86, 5.05, 15.65], [-7.55, 3.11, 16.16], [-7.55, 6.85, 16.28], [-8.81, 1.43, 16.43], [-9.38, 4.16, 16.5], [-6.29, 1.32, 16.54], [-8.81, 6.51, 17.95], [-6.86, 3.67, 17.98], [-6.29, 6.39, 18.06], [-10.07, 0.98, 18.2], [-10.07, 4.72, 18.33], [-9.38, 2.77, 18.83], [-6.85, 1.28, 19.29], [-7.55, 6.57, 19.77], [-7.55, 3.1, 19.9], [-8.82, 4.91, 20.03], [-9.36, 0.39, 20.12], [-6.3, 4.8, 20.2], [-8.82, 2.76, 21.55], [-6.83, 7.09, 21.61], [-6.32, 2.67, 21.71], [-0.02, 4.45, 21.88], [-0.03, 0.96, 21.9], [-9.33, 6.24, 22.43], [-6.76, 4.77, 23.17], [-7.62, 2.85, 23.37], [-7.6, 6.63, 23.45], [-8.82, 1.14, 23.52], [-9.34, 3.86, 23.73], [-6.36, 1.04, 23.81], [-8.4, 1.77, 37.69], [-7.22, 3.55, 37.64], [-0.8, 4.61, 37.42], [-8.68, 5.1, 36.91], [-9.25, 0.19, 36.07], [-0.33, 3.86, 35.43], [-5.84, 0.81, 34.74], [-9.28, 1.96, 34.67], [-7.19, 2.54, 34.01], [-0.88, 2.58, 33.34], [-8.87, 1.34, 32.61], [-7.63, 3.16, 31.94], [-7.66, 6.74, 31.92], [-8.92, 4.92, 31.25], [-9.34, 0.11, 30.54], [-0.49, 3.74, 29.87], [-6.01, 0.7, 29.17], [-9.36, 1.88, 29.2], [-7.26, 2.4, 28.43], [-0.91, 2.56, 27.86], [-8.98, 1.23, 27.11], [-7.87, 3.01, 26.33], [-8.4, 6.52, 25.97], [-9.23, 4.52, 25.55], [-9.96, 0.64, 25.0], [-5.04, 4.18, 37.69], [-3.86, 5.96, 37.64], [-7.51, 7.02, 37.42], [-5.32, 0.27, 36.91], [-5.9, 2.6, 36.07], [-7.05, 6.27, 35.43], [-2.48, 3.23, 34.74], [-5.92, 4.38, 34.67], [-3.84, 4.95, 34.01], [-7.6, 4.99, 33.34], [-5.51, 3.75, 32.61], [-4.27, 5.57, 31.94], [-4.3, 1.92, 31.92], [-5.56, 0.1, 31.25], [-5.98, 2.53, 30.54], [-7.25, 6.12, 29.77], [-2.62, 3.15, 29.19], [-6.07, 4.26, 29.15], [-3.97, 4.91, 28.43], [-7.77, 4.79, 27.66], [-5.58, 3.65, 27.04], [-4.91, 5.72, 26.52], [-4.38, 1.91, 26.48], [-6.72, 7.11, 27.2], [-6.28, 1.87, 25.56], [-1.68, 6.6, 37.69], [-0.5, 1.14, 37.64], [-4.16, 2.19, 37.42], [-1.96, 2.68, 36.91], [-2.54, 5.01, 36.07], [-3.69, 1.44, 35.43], [-9.19, 5.64, 34.74], [-2.56, 6.79, 34.67], [-0.48, 0.13, 34.01], [-4.24, 0.16, 33.34], [-2.16, 6.16, 32.61], [-0.91, 0.74, 31.94], [-0.94, 4.33, 31.92], [-2.2, 2.51, 31.25], [-2.62, 4.94, 30.54], [-3.86, 1.3, 29.85], [-9.36, 5.52, 29.15], [-2.7, 6.71, 29.17], [-0.6, 0.03, 28.52], [-4.35, 0.12, 27.78], [-2.31, 6.14, 27.01], [-1.24, 0.78, 26.58], [-1.27, 4.38, 26.27], [-2.46, 2.61, 26.08], [-3.43, 4.72, 25.39]], "largest_force_eV_per_A": 0.018}, "notes_on_the_results": {"warnings": ["The joined cell has rearranged, moving an atom of Ni in Ni₃S₂ by 1.9 Å, and another search could end elsewhere.", "Alone, the slab of Ni₃S₂ has rearranged, moving an atom of Ni by 2.3 Å. Its bare levels are that slab's, and the work is measured against it."]}, "run_times": ["structure search with the learned potential PET-MAD and D3 (195 atoms): 702 s on 16 vCPUs (Intel Xeon).", "r²SCAN+rVV10 potentials and edges of a bulk crystal in our DFT code (12 atoms): 10 s on 16 vCPUs (Intel Xeon).", "HSE06 band edges of a bulk crystal in our DFT code (12 atoms): 11 s on 16 vCPUs (AMD EPYC).", "r²SCAN+rVV10 relaxation of a slab in our DFT code, 7 runs (75 to 195 atoms): 54 to 865 s each on 16 vCPUs (AMD EPYC).", "r²SCAN+rVV10 single point of a slab in our DFT code, 3 runs (195 atoms): 363 to 562 s each on 60 vCPUs (AMD EPYC, Intel Xeon).", "r²SCAN+rVV10 single point of a slab in our DFT code, 4 runs (75 to 120 atoms): 87 to 307 s each on 16 vCPUs (AMD EPYC, Intel Xeon)."]}